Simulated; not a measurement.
{"formula": "LaGe3N5", "space_group": "P2_12_12_1", "property": "Bader charges", "method": {"name": "r²SCAN, with Bader's analysis of the density", "program": "our DFT code", "known_error": "In our tests on over 100 crystals, our DFT code's and VASP's mean charges of an element differed by 0.01 e in the median, and by about 0.3 e at most, in perchlorates, where our DFT code's match a calculation with all the electrons."}, "notes": ["A Bader charge is not an oxidation state: in a salt it's usually smaller, and in an alloy it also counts how the atoms share the space.", "Our own script averages the atoms' charges, and gives any maximum of the density on a bond between two like atoms of a non-metal or metalloid to those atoms.", "The remaining notes are on the crystal's structure and ground state.", "The gap in r²SCAN is typically 20 to 30% too narrow, by our tests."], "structure": {"cell": {"a": 4.995, "b": 8.23, "c": 11.803}, "sites": [["La", "4a", 0.0061, 0.0539, 0.179], ["Ge", "4a", 0.0023, 0.2911, 0.5831], ["Ge", "4a", 0.028, 0.1629, 0.8352], ["Ge", "4a", 0.0403, 0.4634, 0.0383], ["N", "4a", 0.0739, 0.3543, 0.9074], ["N", "4a", 0.1724, 0.3801, 0.1703], ["N", "4a", 0.1926, 0.2073, 0.6996], ["N", "4a", 0.202, 0.9804, 0.9012], ["N", "4a", 0.2332, 0.6435, 0.9813]], "relaxed_in": "r²SCAN", "starting_structure": "a guess, made by putting other elements into another crystal's structure, and relaxing or resizing it with learned potentials"}, "values": {"mean_charges_e": {"La": 2.08, "Ge": 2.09, "N": -1.67}, "mean_basin_volumes_Å3": {"La": 20.2, "Ge": 8.8, "N": 14.9}}, "ground_state": {"method": "r²SCAN", "program": "our DFT code", "energy_above_hull_meV_per_atom": 0, "magnetic_order": "none"}, "run_times": {"this_property": ["Our DFT code, r²SCAN single point with Bader charges (36 atoms, 96 k-points): 34 s on 16 vCPUs (AMD EPYC)."]}}